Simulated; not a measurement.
{"formula": "Ho(CO3)(OH)", "space_group": "P2_12_12_1", "property": "effective masses", "method": {"name": "r²SCAN without spin–orbit coupling or phonons, as the bare bands' conductivity masses, averaged over each edge's carriers at 300 K", "program": "Our DFT code and BoltzTraP2 26.3.1"}, "notes": ["A carrier's mass is the harmonic mean over directions.", "The distance to the next band is the least at one k-point, among the states within 0.1 eV of the edge.", "Real 4f levels, which are left out, can lie within the gap, and then take the place of a band edge.", "Coordinates of k are in the reciprocal axes of the conventional cell.", "The remaining notes are on the crystal's structure and ground state.", "Ho is calculated as trivalent, with its 4f electrons held in the core, so their moment and levels are left out. Its PAW file is pslibrary's, regenerated with an added f projector that was set by agreement with VASP.", "The gap in r²SCAN is usually too narrow, but the 4f levels that are left out, above all Pr's and Tb's, can really lie inside a wide gap, and make the real one narrower still."], "caution": "Some of these results are doubtful; see the notes after them.", "values": {"electron_mass_mₑ": 6.1, "electron_masses_by_direction_mₑ": {"along c": 5.6, "along a": 6.3, "along b": 6.7}, "electron_density_of_states_mass_mₑ": 11, "effective_density_of_conduction_states_at_300_K_per_cm3": 9e+20, "conduction_bottom_at": "near k = (0, 0.2, 0)", "distance_to_the_next_conduction_band_eV": 0.0, "hole_mass_mₑ": 3.1, "hole_masses_by_direction_mₑ": {"along a": 1.4, "along b": 5.7, "along c": 15}, "hole_density_of_states_mass_mₑ": 4.2, "effective_density_of_valence_states_at_300_K_per_cm3": 2.2e+20, "valence_top_at": "Γ", "distance_to_the_next_valence_band_eV": 0.0}, "structure": {"cell": {"a": 4.768, "b": 6.932, "c": 8.474}, "sites": [["Ho", "4a", 0.0218, 0.1205, 0.336], ["H", "4a", 0.1209, 0.255, 0.0344], ["C", "4a", 0.0072, 0.0469, 0.6675], ["O", "4a", 0.0033, 0.7998, 0.3828], ["O", "4a", 0.028, 0.4443, 0.7094], ["O", "4a", 0.2001, 0.612, 0.9127], ["O", "4a", 0.2426, 0.9218, 0.1174]], "relaxed_in": "r²SCAN", "starting_structure": "a guess, made by putting other elements into another crystal's structure, and relaxing or resizing it with learned potentials"}, "ground_state": {"method": "r²SCAN", "program": "our DFT code", "energy_above_hull_meV_per_atom": 0, "magnetic_order_without_4f_moments": "none"}, "notes_on_the_results": {"on_the_method": {"known_error": "We have no test on bands as narrow as its electrons' and holes', whose masses depend strongly on the functional, and whose real carriers often hop as small polarons."}}, "run_times": {"this_property": ["Our DFT code, r²SCAN single point with band energies, 6 runs (28 atoms, 36 k-points): from 7 s (bands at 45 k-points) to 55 s (bands at 320 k-points) on 16 vCPUs, summing to 2.2 min.", "Our DFT code, r²SCAN single point with band energies (28 atoms, 36 k-points, bands at 1 k-point): 9 s on 4 vCPUs (AMD EPYC).", "BoltzTraP2, band interpolation and Boltzmann transport (28 atoms, 8 bands, 615 irreducible k-points): 16 s on 4 vCPUs (AMD EPYC).", "Together these used 36 vCPU-minutes."]}}